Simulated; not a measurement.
{"formula": "Ba4As2O", "space_group": "I4mm", "property": "lattice thermal conductivity", "of": {"temperature_K": 300}, "method": {"name": "harmonic phonons by finite displacements in r²SCAN+rVV10", "program": "Our DFT code for the forces and phonopy 4.13 for the interpolation, with our own scripts for the force constants and sums", "known_error": "In our tests of r²SCAN, 11 of 136 crystals with a measured structure had an imaginary mode, and in 7 crystals whose lowest mode was at 20i to 73i cm⁻¹, VASP's lay within 9 cm⁻¹ of it."}, "notes": ["Wavevectors q are in the reciprocal axes of the conventional cell."], "caution": "Some of these results are doubtful; see the notes after them.", "values": {"conductivity_W_per_m_K": null}, "structure": {"cell": {"a": 5.103, "c": 17.462}, "sites": [["Ba", "2a", 0, 0, 0], ["Ba", "2a", 0, 0, 0.354], ["Ba", "4b", 0, 0.5, 0.1724], ["As", "2a", 0, 0, 0.5366], ["As", "2a", 0, 0, 0.8075], ["O", "2a", 0, 0, 0.1531]], "relaxed_in": "r²SCAN+rVV10", "starting_structure": "a guess, made by putting other elements into another crystal's structure, and relaxing or resizing it with learned potentials"}, "ground_state": {"method": "r²SCAN+rVV10", "program": "our DFT code", "energy_above_hull_meV_per_atom": 0, "magnetic_order": "none"}, "notes_on_the_results": {"notes": ["No conductivity was calculated, since the Boltzmann equation needs every phonon to be real.", "There are imaginary modes at 1 of the 4 wavevectors that were calculated. The lowest calculated mode is 14i cm⁻¹ at q = (1/2, 1/2, 0). It has 96% of its kinetic energy on Ba. Ba moves furthest. So the crystal would probably distort at 0 K, unless zero-point motion prevents it. Heat can make such a structure stable, which harmonic phonons can't show.", "The remaining notes are on the crystal's structure and ground state.", "At its size, the gap in r²SCAN+rVV10 is typically 20 to 40% too narrow, by our tests, and can be under half the real one."]}, "run_times": {"this_property": ["Our DFT code, r²SCAN+rVV10 single point (7 atoms, 256 k-points): 18 s on 4 vCPUs (Intel Xeon).", "Our DFT code, r²SCAN+rVV10 single point, 39 runs: from 11 s (7 atoms, 256 k-points) to 67 s (14 atoms, 128 k-points) on 16 vCPUs, summing to 23 min.", "Our DFT code, r²SCAN DFPT permittivity and Born charges with their ground state (7 atoms, 100 k-points, further k-points of its own for the field's response): 31 s on 16 vCPUs (AMD EPYC).", "phonopy, phonon spectrum and thermal properties from given force constants (7 atoms): 2 s on 4 vCPUs (AMD EPYC).", "phonopy, phonon density of states from given force constants (7 atoms): 1 s on 4 vCPUs (AMD EPYC).", "Together these used 6.2 vCPU-hours."]}}